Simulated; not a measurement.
{"series": "Wet etching by HF with H₃PO₄, with 3 further water molecules: Si–OSiH₃, with F or OSiH₃ on the centre", "what_changes": "the number of OSiH₃ groups on the centre", "about": "These values are gathered from the members' own records, and the series may have further members that aren't given here. A pair of members is compared in the methods that have both. The methods disagree on it if two put it in opposite orders, each by more than any stated margin, and it's otherwise too close to tell if one is within that margin. Signs are counted likewise. A percentage is null where the mean size is within the margin. Agreement between methods doesn't show that they're right.", "quantities": [{"quantity": "the free-energy barrier at 25 °C, in kJ/mol, as the largest rise from the separate reactants, their complex or an intermediate", "methods_and_checks": ["Each cluster is a free molecule, whose name gives the bond that breaks after a dash, or as atoms 1 and 2 of its SMILES, and one step's rate isn't a film's etch rate. The functionals' values are def2-TZVPD single points by PySCF 2.15.1, in SMD water unless another continuum is named, on B3LYP-D4's structures, which a learned potential proposed, and with B3LYP-D4's vibrations. Any CCSD(T) is Psi4 1.11's DLPNO, with MP2's correction to the basis limit and ωB97M-V's solvation. The separate reactants are the cluster alone, and the etchant with its waters, each at 1 mol/L but for water, which is pure. Every method's barrier is along the path whose top is the lowest found by ωB97M-V, though it may start from a minimum beside that path, and every method's highest free energy is on that same path, which needn't be the lowest by the other methods. These calculations missed their check against measurements. ωB97M-V's barriers are 13 kJ/mol (17%) off on average for molecules in water, and order 49 of 53 clearly different pairs rightly, but its differences are about as far off as the measured ones are large. Against films' etch rates it's 27 kJ/mol (30%) off for Si, Ge and their compounds, and 44 (54%) too low for metals' oxides. It orders only 24 of 35 clear pairs of films rightly, and wrongly makes nitride faster than silica in dilute HF, and Ge slower than Si in H₂O₂.", "The etchant's parts start together, and the cost of bringing them together from a dilute bath is left out."], "members": [{"member": "SiF₃–OSiH₃", "note": "Associative. Its zero leaves out the coming together of HF and H₃PO₄ from a dilute bath, whose free energy is +3 kJ/mol by ωB97M-V at 1 mol/L, from three waters round each.", "ωB97M-V": 37.3, "PBE0-D3(BJ)": 40.8, "r²SCAN-D4": 37.1, "LC-ωPBE-D3(BJ)": 39.7, "ωB97M-V in C-PCM": 50.6}, {"member": "Si(OSiH₃)F₂–OSiH₃", "note": "Associative. Its zero leaves out the coming together of HF and H₃PO₄ from a dilute bath, whose free energy is +3 kJ/mol by ωB97M-V at 1 mol/L, from three waters round each.", "ωB97M-V": 53.3, "PBE0-D3(BJ)": 57.3, "r²SCAN-D4": 47.2, "LC-ωPBE-D3(BJ)": 57.3, "ωB97M-V in C-PCM": 67.4}, {"member": "Si(OSiH₃)₂F–OSiH₃", "note": "Associative. Its zero leaves out the coming together of HF and H₃PO₄ from a dilute bath, whose free energy is +3 kJ/mol by ωB97M-V at 1 mol/L, from three waters round each.", "ωB97M-V": 60.0, "PBE0-D3(BJ)": 64.4, "r²SCAN-D4": 55.6, "LC-ωPBE-D3(BJ)": 62.5, "ωB97M-V in C-PCM": 71.3}, {"member": "Si(OSiH₃)₃–OSiH₃", "note": "Associative. Its zero leaves out the coming together of HF and H₃PO₄ from a dilute bath, whose free energy is +3 kJ/mol by ωB97M-V at 1 mol/L, from three waters round each.", "ωB97M-V": 70.3, "PBE0-D3(BJ)": 75.6, "r²SCAN-D4": 64.5, "LC-ωPBE-D3(BJ)": 70.6, "ωB97M-V in C-PCM": 83.2}], "agreement": {"margin": 4.0, "all methods": {"on_each_member's_sign": {"agree": 4, "disagree": 0}, "on_each_pair's_order": {"agree": 5, "disagree": 0, "too_close_to_tell": 1}}, "PBE0-D3(BJ) against ωB97M-V": {"on_each_member's_sign": {"agree": 4, "disagree": 0}, "on_each_pair's_order": {"agree": 6, "disagree": 0}, "mean_difference": 4.3, "mean_absolute_difference_as_percent_of_the_mean_size": 7.8, "mean_absolute_difference_in_changes_between_members_as_percent_of_their_mean_size": 5.5}, "r²SCAN-D4 against ωB97M-V": {"on_each_member's_sign": {"agree": 4, "disagree": 0}, "on_each_pair's_order": {"agree": 6, "disagree": 0}, "mean_difference": -4.12, "mean_absolute_difference_as_percent_of_the_mean_size": 7.5, "mean_absolute_difference_in_changes_between_members_as_percent_of_their_mean_size": 18.1}, "LC-ωPBE-D3(BJ) against ωB97M-V": {"on_each_member's_sign": {"agree": 4, "disagree": 0}, "on_each_pair's_order": {"agree": 6, "disagree": 0}, "mean_difference": 2.3, "mean_absolute_difference_as_percent_of_the_mean_size": 4.2, "mean_absolute_difference_in_changes_between_members_as_percent_of_their_mean_size": 10.6}, "ωB97M-V in C-PCM against ωB97M-V": {"on_each_member's_sign": {"agree": 4, "disagree": 0}, "on_each_pair's_order": {"agree": 5, "disagree": 0, "too_close_to_tell": 1}, "mean_difference": 12.9, "mean_absolute_difference_as_percent_of_the_mean_size": 23.4, "mean_absolute_difference_in_changes_between_members_as_percent_of_their_mean_size": 8.3}}}, {"quantity": "the path's highest free energy above the separate reactants at 25 °C, in kJ/mol", "methods_and_checks": ["Each cluster is a free molecule, whose name gives the bond that breaks after a dash, or as atoms 1 and 2 of its SMILES, and one step's rate isn't a film's etch rate. The functionals' values are def2-TZVPD single points by PySCF 2.15.1, in SMD water unless another continuum is named, on B3LYP-D4's structures, which a learned potential proposed, and with B3LYP-D4's vibrations. Any CCSD(T) is Psi4 1.11's DLPNO, with MP2's correction to the basis limit and ωB97M-V's solvation. The separate reactants are the cluster alone, and the etchant with its waters, each at 1 mol/L but for water, which is pure. Every method's barrier is along the path whose top is the lowest found by ωB97M-V, though it may start from a minimum beside that path, and every method's highest free energy is on that same path, which needn't be the lowest by the other methods. These calculations missed their check against measurements. ωB97M-V's barriers are 13 kJ/mol (17%) off on average for molecules in water, and order 49 of 53 clearly different pairs rightly, but its differences are about as far off as the measured ones are large. Against films' etch rates it's 27 kJ/mol (30%) off for Si, Ge and their compounds, and 44 (54%) too low for metals' oxides. It orders only 24 of 35 clear pairs of films rightly, and wrongly makes nitride faster than silica in dilute HF, and Ge slower than Si in H₂O₂.", "The etchant's parts start together, and the cost of bringing them together from a dilute bath is left out."], "members": [{"member": "SiF₃–OSiH₃", "ωB97M-V": 37.3, "PBE0-D3(BJ)": 40.2, "r²SCAN-D4": 31.3, "LC-ωPBE-D3(BJ)": 38.0, "ωB97M-V in C-PCM": 50.6}, {"member": "Si(OSiH₃)F₂–OSiH₃", "ωB97M-V": 53.3, "PBE0-D3(BJ)": 57.3, "r²SCAN-D4": 47.2, "LC-ωPBE-D3(BJ)": 57.3, "ωB97M-V in C-PCM": 67.4}, {"member": "Si(OSiH₃)₂F–OSiH₃", "ωB97M-V": 60.0, "PBE0-D3(BJ)": 64.4, "r²SCAN-D4": 55.6, "LC-ωPBE-D3(BJ)": 62.5, "ωB97M-V in C-PCM": 71.3}, {"member": "Si(OSiH₃)₃–OSiH₃", "ωB97M-V": 70.3, "PBE0-D3(BJ)": 75.6, "r²SCAN-D4": 64.5, "LC-ωPBE-D3(BJ)": 70.6, "ωB97M-V in C-PCM": 83.2}], "agreement": {"margin": 4.0, "all methods": {"on_each_member's_sign": {"agree": 4, "disagree": 0}, "on_each_pair's_order": {"agree": 5, "disagree": 0, "too_close_to_tell": 1}}, "PBE0-D3(BJ) against ωB97M-V": {"on_each_member's_sign": {"agree": 4, "disagree": 0}, "on_each_pair's_order": {"agree": 6, "disagree": 0}, "mean_difference": 4.15, "mean_absolute_difference_as_percent_of_the_mean_size": 7.5, "mean_absolute_difference_in_changes_between_members_as_percent_of_their_mean_size": 7.2}, "r²SCAN-D4 against ωB97M-V": {"on_each_member's_sign": {"agree": 4, "disagree": 0}, "on_each_pair's_order": {"agree": 6, "disagree": 0}, "mean_difference": -5.57, "mean_absolute_difference_as_percent_of_the_mean_size": 10.1, "mean_absolute_difference_in_changes_between_members_as_percent_of_their_mean_size": 5.0}, "LC-ωPBE-D3(BJ) against ωB97M-V": {"on_each_member's_sign": {"agree": 4, "disagree": 0}, "on_each_pair's_order": {"agree": 6, "disagree": 0}, "mean_difference": 1.88, "mean_absolute_difference_as_percent_of_the_mean_size": 3.4, "mean_absolute_difference_in_changes_between_members_as_percent_of_their_mean_size": 12.2}, "ωB97M-V in C-PCM against ωB97M-V": {"on_each_member's_sign": {"agree": 4, "disagree": 0}, "on_each_pair's_order": {"agree": 5, "disagree": 0, "too_close_to_tell": 1}, "mean_difference": 12.9, "mean_absolute_difference_as_percent_of_the_mean_size": 23.4, "mean_absolute_difference_in_changes_between_members_as_percent_of_their_mean_size": 8.3}}}]}